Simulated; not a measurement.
{"series": "Substitution in water of C=C(C)C(=O)OC[Si:1](C)(OC)[O:2]C, with 3 further water molecules", "what_changes": "the etchant", "about": "These values are gathered from the members' own records, and the series may have further members that aren't given here. A pair of members is compared in the methods that have both. The methods disagree on it if two put it in opposite orders, each by more than any stated margin, and it's otherwise too close to tell if one is within that margin. Signs are counted likewise. A percentage is null where the mean size is within the margin. Agreement between methods doesn't show that they're right.", "quantities": [{"quantity": "the free-energy barrier at 25 °C, in kJ/mol, as the largest rise from the separate reactants, their complex or an intermediate", "methods_and_checks": ["Each cluster is a free molecule, whose name gives the bond that breaks after a dash, or as atoms 1 and 2 of its SMILES, and one step's rate isn't a film's etch rate. The functionals' values are def2-TZVPD single points by PySCF 2.15.1, in SMD water unless another continuum is named, on B3LYP-D4's structures, which a learned potential proposed, and with B3LYP-D4's vibrations. Any CCSD(T) is Psi4 1.11's DLPNO, with MP2's correction to the basis limit and ωB97M-V's solvation. The separate reactants are the cluster alone, and the etchant with its waters, each at 1 mol/L but for water, which is pure. Every method's barrier is along the path whose top is the lowest found by ωB97M-V, though it may start from a minimum beside that path, and every method's highest free energy is on that same path, which needn't be the lowest by the other methods. These calculations missed their check against measurements. ωB97M-V's barriers are 13 kJ/mol (17%) off on average for molecules in water, and order 49 of 53 clearly different pairs rightly, but its differences are about as far off as the measured ones are large. Against films' etch rates it's 27 kJ/mol (30%) off for Si, Ge and their compounds, and 44 (54%) too low for metals' oxides. It orders only 24 of 35 clear pairs of films rightly, and wrongly makes nitride faster than silica in dilute HF, and Ge slower than Si in H₂O₂.", "Water's own path also runs in such a bath, so a barrier above water's doesn't mean that this etchant slows the step."], "members": [{"member": "OH⁻", "note": "Associative.", "ωB97M-V": 54.9, "PBE0-D3(BJ)": 62.4, "r²SCAN-D4": 54.0, "LC-ωPBE-D3(BJ)": 64.0, "ωB97M-V in C-PCM": 55.9}, {"member": "H₃O⁺ (hydrolysis)", "note": "Associative.", "ωB97M-V": 64.3, "PBE0-D3(BJ)": 66.7, "r²SCAN-D4": 63.2, "LC-ωPBE-D3(BJ)": 69.1, "ωB97M-V in C-PCM": 71.6}], "agreement": {"margin": 4.0, "all methods": {"on_each_member's_sign": {"agree": 2, "disagree": 0}, "on_each_pair's_order": {"agree": 1, "disagree": 0}}, "PBE0-D3(BJ) against ωB97M-V": {"on_each_member's_sign": {"agree": 2, "disagree": 0}, "on_each_pair's_order": {"agree": 1, "disagree": 0}, "mean_difference": 4.95, "mean_absolute_difference_as_percent_of_the_mean_size": 8.3, "mean_absolute_difference_in_changes_between_members_as_percent_of_their_mean_size": 54.3}, "r²SCAN-D4 against ωB97M-V": {"on_each_member's_sign": {"agree": 2, "disagree": 0}, "on_each_pair's_order": {"agree": 1, "disagree": 0}, "mean_difference": -1.0, "mean_absolute_difference_as_percent_of_the_mean_size": 1.7, "mean_absolute_difference_in_changes_between_members_as_percent_of_their_mean_size": 2.1}, "LC-ωPBE-D3(BJ) against ωB97M-V": {"on_each_member's_sign": {"agree": 2, "disagree": 0}, "on_each_pair's_order": {"agree": 1, "disagree": 0}, "mean_difference": 6.95, "mean_absolute_difference_as_percent_of_the_mean_size": 11.7, "mean_absolute_difference_in_changes_between_members_as_percent_of_their_mean_size": 45.7}, "ωB97M-V in C-PCM against ωB97M-V": {"on_each_member's_sign": {"agree": 2, "disagree": 0}, "on_each_pair's_order": {"agree": 1, "disagree": 0}, "mean_difference": 4.15, "mean_absolute_difference_as_percent_of_the_mean_size": 7.0, "mean_absolute_difference_in_changes_between_members_as_percent_of_their_mean_size": 67.0}}}, {"quantity": "the path's highest free energy above the separate reactants at 25 °C, in kJ/mol", "methods_and_checks": ["Each cluster is a free molecule, whose name gives the bond that breaks after a dash, or as atoms 1 and 2 of its SMILES, and one step's rate isn't a film's etch rate. The functionals' values are def2-TZVPD single points by PySCF 2.15.1, in SMD water unless another continuum is named, on B3LYP-D4's structures, which a learned potential proposed, and with B3LYP-D4's vibrations. Any CCSD(T) is Psi4 1.11's DLPNO, with MP2's correction to the basis limit and ωB97M-V's solvation. The separate reactants are the cluster alone, and the etchant with its waters, each at 1 mol/L but for water, which is pure. Every method's barrier is along the path whose top is the lowest found by ωB97M-V, though it may start from a minimum beside that path, and every method's highest free energy is on that same path, which needn't be the lowest by the other methods. These calculations missed their check against measurements. ωB97M-V's barriers are 13 kJ/mol (17%) off on average for molecules in water, and order 49 of 53 clearly different pairs rightly, but its differences are about as far off as the measured ones are large. Against films' etch rates it's 27 kJ/mol (30%) off for Si, Ge and their compounds, and 44 (54%) too low for metals' oxides. It orders only 24 of 35 clear pairs of films rightly, and wrongly makes nitride faster than silica in dilute HF, and Ge slower than Si in H₂O₂.", "Water's own path also runs in such a bath, so a barrier above water's doesn't mean that this etchant slows the step."], "members": [{"member": "OH⁻", "ωB97M-V": 54.9, "PBE0-D3(BJ)": 62.4, "r²SCAN-D4": 54.0, "LC-ωPBE-D3(BJ)": 64.0, "ωB97M-V in C-PCM": 55.9}, {"member": "H₃O⁺ (hydrolysis)", "ωB97M-V": 64.3, "PBE0-D3(BJ)": 66.7, "r²SCAN-D4": 63.2, "LC-ωPBE-D3(BJ)": 69.1, "ωB97M-V in C-PCM": 71.6}], "agreement": {"margin": 4.0, "all methods": {"on_each_member's_sign": {"agree": 2, "disagree": 0}, "on_each_pair's_order": {"agree": 1, "disagree": 0}}, "PBE0-D3(BJ) against ωB97M-V": {"on_each_member's_sign": {"agree": 2, "disagree": 0}, "on_each_pair's_order": {"agree": 1, "disagree": 0}, "mean_difference": 4.95, "mean_absolute_difference_as_percent_of_the_mean_size": 8.3, "mean_absolute_difference_in_changes_between_members_as_percent_of_their_mean_size": 54.3}, "r²SCAN-D4 against ωB97M-V": {"on_each_member's_sign": {"agree": 2, "disagree": 0}, "on_each_pair's_order": {"agree": 1, "disagree": 0}, "mean_difference": -1.0, "mean_absolute_difference_as_percent_of_the_mean_size": 1.7, "mean_absolute_difference_in_changes_between_members_as_percent_of_their_mean_size": 2.1}, "LC-ωPBE-D3(BJ) against ωB97M-V": {"on_each_member's_sign": {"agree": 2, "disagree": 0}, "on_each_pair's_order": {"agree": 1, "disagree": 0}, "mean_difference": 6.95, "mean_absolute_difference_as_percent_of_the_mean_size": 11.7, "mean_absolute_difference_in_changes_between_members_as_percent_of_their_mean_size": 45.7}, "ωB97M-V in C-PCM against ωB97M-V": {"on_each_member's_sign": {"agree": 2, "disagree": 0}, "on_each_pair's_order": {"agree": 1, "disagree": 0}, "mean_difference": 4.15, "mean_absolute_difference_as_percent_of_the_mean_size": 7.0, "mean_absolute_difference_in_changes_between_members_as_percent_of_their_mean_size": 67.0}}}]}